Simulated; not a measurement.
{"what": "One Ar atom of 25 eV hits Si₀.₅Ge₀.₅(100)-(2×1), with one Cl on each dimer atom, along the normal, as an ion from a plasma would", "aimed_at": "a point 0.1 Å from the highest atom, which is Cl", "series": "Other records change one of the energy, the projectile, the angle, the aim and the surface.", "method": "Born–Oppenheimer dynamics on r²SCAN forces from plane-wave PAW DFT in VASP, at a cutoff of 400 eV, with the PAW files Si_GW, Ge_d, H_GW, Cl_h and Ar_GW, the Γ point, Gaussian smearing of 0.08 eV and no dipole correction. Our script moved the atoms by velocity Verlet, with a varying time step. The slab was relaxed in r²SCAN, to forces of 0.04 eV/Å, and starts at rest, with no thermal or zero-point motion. The Ar arrives as a neutral atom with 25 eV far from the surface, and stands for an ion that has been neutralised on its way in. The atoms at the slab's back are on weak springs, with friction and a mass of at least 16 daltons, so that they take up the shock as a deep solid would. Atoms over 6.3 Å to the side of the first contact have a weaker friction, which takes up what would have spread sideways, unless the projectile has touched them or they're off their sites. Spin-polarised states are tried as atoms come loose. They're also tried every 70 steps while a bond is broken. If a trial's state is lower, and the atom or group that gains the moment is loose, that gets the difference back as motion, having been pulled back by too high a state. Otherwise the difference is lost. Whatever comes clear of the slab is taken out of the cell, and its energy is corrected for the rest of its way by calculating it and the slab apart. The run ends 60 fs after the last atom had 1 eV or was on its way out, or at a limit of time or steps. It goes on for up to 510 fs after the hardest collision while a halogen, or a projectile heavier than He, is driven in and most of the energy is potential, since it may then rebound. If a bond has changed, an atom other than H is over 2 Å from its place, or the slab has gained or lost an atom, it's then relaxed with its back held, which is a sudden quench.", "surface": "The slab was cut from the bulk crystal, with 7 atomic layers and an H-capped back. The lowest 2 layers and their H are held. The alloy is one random arrangement, with each layer half Ge and every dimer Si–Ge, whereas Ge gathers at a real face. For this impact it was repeated sideways, to 2 times the area. The cell is Ge₅₆Si₅₆Cl₁₆H₃₂, over 245 Å², and 11.2 Å thick. Here only 64 atoms count as its back, and the rest are free.", "known_errors": "This is one trajectory, and no yield or mean. The first collision changes smoothly with the aim and the energy, but what leaves and what damage stays can change wholly with a shift of a few tenths of an Å, as a real surface's vibrations would bring. The surface is undamaged, where one under a plasma is soon disordered. The electrons stay in their ground state, so an ion's neutralisation energy and any heating of the electrons are left out. The usual cells' sizes and frictions were tested with the learned potential NEP89 and a ZBL repulsion, on 780 impacts of Ar at 25 to 75 eV on 13 surfaces, against cells of about 800 to 1,500 atoms, which for the amorphous ones were wider but no deeper. The projectile's fate was the same in 97%, and the energy that it kept differed by a mean 0.4% of the impact's. Where either cell lost an atom off its top, both lost as many in about 70%. The counts of broken bonds differed by 28% of their mean. This sort of impact hasn't been checked against measurements.", "depths": "Depths count down from the host's top, which is the highest atom of its own elements in the slab at rest, outside any loose molecule, and are negative above that. Bonds are judged by distance.", "first_atoms_near_the_line_of_flight_in_r²SCAN": [{"atom": "Cl", "depth_Å": -2.04, "off_the_line_by_Å": 0.1, "bonded_to": "1 Ge", "its_shortest_bond_Å": 2.17, "Bader_charge_e": -0.52}, {"atom": "Ge", "depth_Å": 0.01, "off_the_line_by_Å": 0.75, "bonded_to": "2 Ge, 1 Si and 1 Cl", "its_shortest_bond_Å": 2.17, "Bader_charge_e": 0.43}, {"atom": "Ge", "depth_Å": 1.28, "off_the_line_by_Å": 1.86, "bonded_to": "1 Ge and 3 Si", "its_shortest_bond_Å": 2.39, "Bader_charge_e": -0.3}, {"atom": "Si", "depth_Å": 3.93, "off_the_line_by_Å": 2.0, "bonded_to": "3 Ge and 1 Si", "its_shortest_bond_Å": 2.37, "Bader_charge_e": 0.27}], "outcome_in_r²SCAN": "The Ar is reflected, and keeps 1.55 eV (6.2% of its energy). Nothing else leaves within 498 fs. Once relaxed, atoms of the slab that have moved by over 1 Å: 1 Ge, 1 Si and 3 Cl (the deepest began 4.1 Å beneath the host's top). The furthest move is 3.97 Å. Bonds between its remaining atoms that are broken: 2 Ge–Si, 2 Ge–Ge and 2 Ge–Cl. New ones: 3 Ge–Ge, 3 Ge–Si and 2 Si–Cl (2.08 to 2.86 Å).", "the_trajectory_in_r²SCAN": {"fs": 498, "steps": 186, "the_projectile's_greatest_depth_Å": -3.18, "its_closest_approaches_Å": {"Cl": 1.57}, "falls_to_a_lower_electronic_state": ["0.05 eV at 153 fs"], "what_came_clear": [{"what": "Ar", "through": "the top", "clear_after_fs": 102, "kinetic_energy_far_away_eV": 1.55, "degrees_from_the_normal": 28, "turned_by_degrees": 152, "cost_of_the_rest_of_its_way_when_taken_out_eV": 0.01}], "greatest_kinetic_energy_of_one_of_the_slab's_atoms_eV": {"Si": {"in_the_trajectory": 2.86, "from_a_head-on_collision_of_two_free_atoms": 24.24}, "Ge": {"in_the_trajectory": 14.29, "from_a_head-on_collision_of_two_free_atoms": 22.89}, "Cl": {"in_the_trajectory": 10.78, "from_a_head-on_collision_of_two_free_atoms": 24.91}}, "where_the_energy_is_at_the_end_eV": {"the_motion_of_all_that_left": 1.55, "the_motion_of_all_that_stayed": 5.59, "potential_energy": 13.12, "taken_up_by_friction": 4.99, "lost_in_changes_of_electronic_state": 0.03, "lost_by_the_total's_error": -0.28}, "some_steps": {"columns": ["fs", "the projectile's depth, Å", "its kinetic energy, eV", "its nearest atom, Å", "the slab's kinetic energy, eV", "the potential energy, eV"], "rows": [[1.2, -5.71, 25.01, "Cl 3.67", 0.0, -0.01], [7.1, -5.06, 24.93, "Cl 3.02", 0.0, 0.07], [13.0, -4.41, 23.94, "Cl 2.38", 0.01, 1.05], [19.3, -3.77, 17.55, "Cl 1.79", 0.58, 6.86], [25.9, -3.31, 3.97, "Cl 1.58", 7.03, 14.07], [38.2, -3.22, 0.62, "Cl 2.24", 16.43, 7.89], [63.9, -3.78, 1.56, "Cl 3.56", 17.88, 5.66], [87.5, -4.35, 1.56, "Cl 3.98", 11.68, 11.86], [129.2, null, null, null, 8.56, 14.91], [465.2, null, null, null, 6.47, 12.66]]}}, "the_hardest_collision": {"about": "The step with the greatest force on the projectile, before anything had left. Its potential energy counts from the slab at rest and the projectile far away, and is a single point in each method on r²SCAN's structures. ", "fs": 25.9, "depth_Å": -3.31, "nearest_atom": "Cl", "distance_Å": 1.58, "r²SCAN_force_eV_per_Å": 36.7, "the_projectile's_kinetic_energy_eV": 3.97, "potential_energy_eV": {"r²SCAN": 14.07, "r²SCAN+rVV10": 13.96, "PBEsol": 13.26, "RPBE": 14.2}, "the_methods'_spread": "0.94 eV, which is 4% of the impact's energy"}, "afterwards": {"about": "The slab was relaxed in r²SCAN to forces of 0.05 eV/Å, which can leave a few tenths of an eV of strain. The lasting energy is that of this slab, and of each atom or group that was taken out, relaxed and at rest, over the untouched slab's and the free projectile's. The other methods' are single points on r²SCAN's structures. One k-point couples the damage to its periodic images, so each method's value includes +0.62 eV, by which a shifted 2×2 mesh changes r²SCAN's on the same structures.", "lasting_energy_eV (negative is downhill)": {"r²SCAN": 6.99, "r²SCAN+rVV10": 6.82, "PBEsol": 5.58, "RPBE": 6.34}, "methods_on_its_sign": "they agree", "starting_places_with_no_like_atom_within_1_Å": "1 Ge, 1 Si and 3 Cl", "the_furthest_moves_of_over_1_Å": ["Ge from -0.61 0.45 -0.01 to -2.45 2.14 -3.10", "Cl from -0.10 -0.03 2.04 to 0.24 -2.80 0.95", "Cl from 5.45 -5.55 2.00 to 7.03 -7.06 1.29", "Cl from -2.81 2.75 1.90 to -1.78 1.58 1.46", "Si from -1.43 1.29 -4.08 to -0.71 2.01 -4.84"]}, "starting_structure": {"about": "36 atoms at and beneath the first contact, relaxed in r²SCAN. All places are in Cartesian Å, with x and y from the aim, and z from the host's top. The line of flight crosses x = y = 0 at z = 2.03.", "cell": [[11.067, 11.067, 0.0], [-11.067, 11.067, 0.0], [0.0, 0.0, 25.2]], "r²SCAN_gap_on_these_k-points_eV": 1.31, "atoms": ["Cl -0.10 -0.03 2.04", "Cl 5.42 -0.19 2.00", "Cl -5.65 -0.19 2.00", "Cl -0.11 5.44 1.97", "Cl -0.11 -5.63 1.97", "Cl 2.65 2.66 1.93", "Cl -2.87 -2.94 1.90", "Cl -2.81 2.75 1.90", "Cl 2.68 -2.81 1.85", "Si 2.19 3.16 0.00", "Ge -0.61 0.45 -0.01", "Si -2.33 2.22 -0.02", "Si -3.35 -2.43 -0.02", "Ge -5.10 -0.70 -0.04", "Ge 5.97 -0.70 -0.04", "Ge 0.45 4.90 -0.06", "Si 3.18 -3.34 -0.07", "Ge -1.53 -1.46 -1.21", "Ge -4.15 1.22 -1.21", "Ge 3.99 4.09 -1.22", "Si 1.41 -4.32 -1.25", "Ge 1.29 1.35 -1.28", "Si -1.40 3.97 -1.30", "Si -4.26 -4.18 -1.30", "Si 4.13 -1.58 -1.32", "Ge -0.03 -2.89 -2.53", "Si 2.73 -0.11 -2.58", "Si -0.09 2.66 -2.77", "Ge -2.83 -0.10 -2.78", "Si 1.35 -1.48 -3.93", "Ge -1.46 -4.28 -3.99", "Si 4.07 1.25 -4.02", "Si -1.43 1.29 -4.08", "Ge 1.29 4.02 -4.16", "Ge -4.25 -1.50 -4.16", "Ge -0.04 -0.13 -5.36"]}, "run_times": ["r²SCAN relaxation in VASP (160 atoms): 1,441 s on 32 vCPUs (AMD EPYC).", "single points of a free atom or molecule in VASP, in several spin states (r²SCAN) (1 atoms): 32 s on 16 vCPUs (AMD EPYC).", "a leg of a r²SCAN trajectory in VASP, 5 runs (161 atoms): 3,616 to 7,803 s each on 32 vCPUs (AMD EPYC, Intel Xeon).", "single points in VASP (r²SCAN, r²SCAN+rVV10, PBEsol, RPBE), 3 runs (160 to 161 atoms): 435 to 910 s each on 32 vCPUs (AMD EPYC, Intel Xeon).", "single points of a free atom or molecule in VASP, in several spin states (r²SCAN, r²SCAN+rVV10, PBEsol, RPBE) (1 atoms): 54 s on 16 vCPUs (AMD EPYC).", "r²SCAN relaxation in VASP, after an impact (160 atoms): 2,695 s on 32 vCPUs (Intel Xeon).", "single point in VASP (r²SCAN), 2 runs (160 atoms): 994 to 1,871 s each on 32 vCPUs (AMD EPYC, Intel Xeon).", "r²SCAN single point in VASP, with Bader's charges by critic2 (160 atoms): 455 s on 32 vCPUs (AMD EPYC)."]}